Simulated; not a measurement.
{"reaction": "TiBr4 + SiH3 → TiBr3 + SiH3Br", "what": "Abstraction in the gas: SiH3 takes Br from Ti.", "about": "One reaction of two uncharged molecules in the gas. The first is a precursor for atomic layer or chemical vapour deposition, a fragment of one or the product of its earlier exchanges, and the other a co-reactant, etchant, by-product or radical that it may meet. Such reactions run where doses overlap, and are only analogues of those on a surface. The reaction was listed by rule, so the same pair may react faster in another way, and its molecules may never have been made. Each is taken as a monomer, though some, such as BH3 and many of Al's, dimerise. Formulas show which atoms are joined, and no multiple bonds.", "method": {"program": "PySCF 2.15.1, in Gaussian basis sets with density fitting. Elements beyond Kr have scalar-relativistic core potentials, and lighter ones no relativity.", "search": "The learned potential OrbMol-v2 searched each molecule's shapes, conformers and spins. It sought the path from random guesses with the bonds half made, and by drawing the free molecules together, and followed each saddle down on both sides. Isomers of one complex are taken to interconvert freely.", "structures": "The lowest few forms of each molecule and the lowest path's saddles were relaxed in ωB97X-D3(BJ), in def2-TZVP with def2-SVP on C and H. So were that path's intermediates, and the reactants' complex and the deepest one where the potential binds them by over 34 kJ/mol, in one whole spin. That functional also gave the harmonic vibrations (by finite differences), the dipoles, the Mayer bond orders and the Hirshfeld charges, whose free atoms are spherical, spin-restricted Hartree–Fock ones.", "energies": "Single points on those structures in def2-TZVPD, with no counterpoise correction. ωB97M-V is the main method, and each molecule has the spin that is lowest in it. Open shells are unrestricted, and so is a singlet saddle, pair's complex or molecule with a partly filled d shell, where ωB97X-D3(BJ) finds that lower. Those states were tested for stability only in that functional, from which the others start. The d⁰ molecules of Cr, Ru and Os were tested too, unless a doubt says otherwise, but are taken as open shells only where all four functionals prefer that by 8 kJ/mol or more, since exact exchange favours it. Other singlet molecules are restricted and untested. r²SCAN has no exact exchange, and usually puts barriers too low. Spin–orbit coupling is left out, but for the levels of free O, OH and halogen atoms, which are from separate first-order PBE0 runs in our DFT code.", "CCSD(T)": "On restricted Hartree–Fock orbitals with a frozen core, in def2-TZVPP, plus MP2's change on going to def2-QZVPP. It isn't extrapolated to a complete basis. Transition metals' outer s and p shells, and the d shells of Ga to Br and In to I, are correlated in these valence bases with no counterpoise correction, which overbinds their saddles and complexes (by up to 26 kJ/mol, or 39%, in a few tests in MP2).", "thermal_terms": "Ideal gases at 1 bar, of rigid rotors with unscaled harmonic vibrations, each in one conformer. The entropy of modes under about 100 cm⁻¹ is damped by Grimme's formula. All the methods share these terms.", "rates": "Transition-state theory from the free reactants over each saddle, with Eckart's tunnelling. That is in series with their meeting, as hard spheres 5 Å across, and with the products' parting, by detailed balance with such a meeting (or for a single product, with its falling apart at kT/h). They're forward rates, in the limit of high pressure, with any complex in a steady state. An error of 10 kJ/mol changes one eightfold at 300 °C. The shared entropies' error can be tenfold too, and isn't in the spread."}, "known_errors": ["Against measurements on small molecules, ωB97M-V missed three of our five marks. Its reaction enthalpies are off by 7 kJ/mol on average (8%) in 27 cases with no transition metal, which passed, and by 20 (24%) in 14 with one, which missed. Its 16 rates of abstraction are off threefold on average, which passed. Its 12 other rates are off twentyfold, and their changes between like cases by 106%, which missed. The worst are its only two of transition metals: Ti(NMe2)4 with NH3 is ten million times too slow, for no known reason, and Fe(CO)4 with H2, which changes spin, 20,000 times too fast. Its 20 activation energies are off by 7 kJ/mol (42%), which missed. In that order CCSD(T), which lacks that Ti case, is off by 6%, 16%, elevenfold, eightfold and 21%. Four more cases have no calculated rate. Nearly all the rates are of silanes and germanes, and none is of Mo, W, Ru, Rh or Ir, nor of an exchange between centres, a silylation, an addition to an oxo or a transfer of O.", "In 47 random cases with a rate, most of them small, a separate search from other random starts gave one over ten times higher in 1 (2%), by 300,000 times, and over ten times lower in 2.", "DFT refines only the potential's lowest saddle for a stage, unless that fails. "], "molecules": {"TiBr4": {"spin": "singlet", "reacting_bonds": ["Ti–Br 2.30 Å, order 1.24"], "dipole_D": 0.0, "symmetry_number": 12}, "SiH3": {"spin": "doublet", "dipole_D": 0.01, "symmetry_number": 3}, "TiBr3": {"spin": "doublet", "dipole_D": 0.01, "symmetry_number": 6}, "SiH3Br": {"spin": "singlet", "reacting_bonds": ["Si–Br 2.21 Å, order 1.13"], "charges_e": ["Si +0.31"], "dipole_D": 1.37, "symmetry_number": 3}}, "reaction_enthalpy_at_298_K_kJ_mol": {"ωB97M-V": -116.3, "PW6B95-D3(BJ)": -88.8, "PBE0-D3(BJ)": -80.3, "r²SCAN-D4": -41.7, "CCSD(T)": -71.8, "range": "74.6 kJ/mol, 94% of their mean size", "signs": "agree"}, "of_which_zero_point_kJ_mol": 8.3, "reaction_entropy_at_298_K_J_mol_K": 20.7, "ωB97M-V_reaction_free_energy_at_1_bar_kJ_mol": {"100 °C": -124.2, "200 °C": -126.5, "300 °C": -128.7, "400 °C": -131.0}, "paths": [{"whole_spin": "doublet", "tries": 64, "path": "The lowest found. A lower one may exist.", "stages": [{"no_barrier": "On the potential the free reactants can fall together into the products' complex with no barrier. ωB97X-D3(BJ) single points at 14 places on that approach, from +2 to -184 kJ/mol over those molecules in their lowest spins, show none over 4 kJ/mol, though one between two of them wouldn't show, and that functional and basis tend to bind more than ωB97M-V does."}], "lowest_complexes_found": [{"what": "the products' complex", "enthalpy_over_the_free_reactants_at_298_K_kJ_mol": {"ωB97M-V": -163.2, "PW6B95-D3(BJ)": -136.0, "PBE0-D3(BJ)": -126.7, "r²SCAN-D4": -76.0, "range": "87.2 kJ/mol, 69% of their mean size", "signs": "agree"}, "entropy_at_298_K_J_mol_K": -122.0, "parting": ["Ti–Br 2.59 Å, order 0.49"], "forming": ["Si–Br 2.28 Å, order 0.91"], "charge_on_the_first_reactants_atoms_e": -0.2, "spin_on_them": 0.99}, {"what": "the reactants' complex", "enthalpy_over_the_free_reactants_at_298_K_kJ_mol": {"ωB97M-V": -3.3, "PW6B95-D3(BJ)": -7.9, "PBE0-D3(BJ)": -6.6, "r²SCAN-D4": -2.0, "range": "5.9 kJ/mol, of values near zero", "signs": "too near zero to tell"}, "entropy_at_298_K_J_mol_K": -97.0, "parting": ["Ti–Br 2.30 Å, order 1.21"], "forming": ["Si–Br 3.61 Å, order 0.03"], "charge_on_the_first_reactants_atoms_e": 0.04, "spin_on_them": 0.03}]}], "rates": {"no_saddle": "The methods enter only by the reaction's free energy, so their agreement says nothing of the rate's error.", "°C": [100, 200, 300, 400], "log10_rate_constant_cm3_per_molecule_and_s": {"hard spheres": [-9.4, -9.3, -9.3, -9.3]}, "ωB97M-V_log10_chance_per_collision": [0.0, 0.0, 0.0, 0.0], "ωB97M-V_limited_at_300_°C_by": "the reactants' meeting, so this is only a ceiling, and the need to line up can make the real rate far lower"}, "run_times": ["search over shapes, conformers and spins, with the learned potential OrbMol-v2, 4 runs (4 to 5 atoms): 12 to 21 s each on 4 vCPUs (AMD EPYC, Intel Xeon).", "ωB97X-D3(BJ) relaxations and vibrations, and single points in four functionals, in PySCF (5 atoms): 581 s on 8 vCPUs (AMD EPYC).", "ωB97X-D3(BJ) relaxations and vibrations, and single points in four functionals, in PySCF, 2 runs (4 to 5 atoms): 22 to 60 s each on 4 vCPUs (AMD EPYC).", "ωB97X-D3(BJ) relaxations and vibrations, and single points in four functionals, in PySCF (4 atoms): 780 s on 16 vCPUs (AMD EPYC).", "search for a reaction's path, with the learned potential OrbMol-v2 (9 atoms): 151 s on 16 vCPUs (AMD EPYC).", "ωB97X-D3(BJ) single points along a path, in PySCF (9 atoms): 3,544 s on 8 vCPUs (AMD EPYC).", "ωB97X-D3(BJ) relaxation of a complex, its vibrations, and single points in four functionals, in PySCF, 2 runs (9 atoms): 2,857 to 3,477 s each on 8 vCPUs (AMD EPYC, Intel Xeon).", "CCSD(T) in a triple-zeta basis, and MP2 in that and a quadruple-zeta one, in PySCF, 2 runs (4 to 5 atoms): 996 to 1,640 s each on 16 vCPUs (AMD EPYC).", "CCSD(T) in a triple-zeta basis, and MP2 in that and a quadruple-zeta one, in PySCF, 2 runs (4 to 5 atoms): 16 to 31 s each on 4 vCPUs (AMD EPYC)."]}